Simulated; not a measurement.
{"formula": "Sr3Ir7Ga2", "space_group": "R-3m", "property": "plasma frequency and Fermi velocity", "method": {"name": "r²SCAN", "program": "The DFT code and BoltzTraP2 26.3.1", "known_error": "In our tests on 28 metals, its plasma frequencies missed the measured ones by 13% in the median and were mostly too high, most of all in the magnets Fe and FeSn, at 1.7 and 2.6 times the measured."}, "notes": ["BoltzTraP2 interpolated the bands from 826 irreducible k-points. The sums over the Fermi surface are at 300 K, without spin–orbit coupling. The plasma frequency is Drude's, unscreened. All electrons are taken to have one mean free path λ, which isn't calculated. Correlations that make electrons heavier are left out."], "values": {"plasma_frequency_eV": 2.25, "rms_fermi_velocity_1e5_m_per_s": 3.03, "resistivity_times_mean_free_path_1e-16_ohm_m2": 31.3, "lowest_plasma_frequency_eV": 1.59, "highest_plasma_frequency_eV": 2.52, "resistivity_times_mean_free_path_along_best_axis_1e-16_ohm_m2": 25.0, "resistivity_times_mean_free_path_along_worst_axis_1e-16_ohm_m2": 62.7}, "structure": {"cell": {"a": 5.539, "c": 24.754}, "sites": [["Sr", "3a", 0, 0, 0], ["Sr", "6c", 0, 0, 0.1398], ["Ir", "3b", 0, 0, 0.5], ["Ir", "18h", 0.1632, 0.8368, 0.2526], ["Ga", "6c", 0, 0, 0.336]], "relaxed_in": "r²SCAN", "starting_structure": "a guess, made by putting other elements into another crystal's structure, and relaxing or resizing it with learned potentials"}, "ground_state": {"method": "r²SCAN", "program": "dft", "energy_above_hull_meV_per_atom": 0, "magnetic_order": "none"}, "notes_on_the_results": {"notes": ["The plasma frequency is 2.52 eV in the ab plane and 1.59 along c, with a root mean square of 2.25. On their own k-mesh, these sums have 0.39 states per eV and atom at the Fermi level.", "The resistivity times λ is 25.0 × 10⁻¹⁶ Ω m² in the ab plane and 62.7 along c, with a harmonic mean of 31.3.", "The remaining notes are on the crystal's structure and ground state.", "Spin–orbit coupling takes the ground state's density of states at the Fermi level from 0.40 to 0.50 per eV per atom."]}, "run_times": {"this_property": ["r²SCAN single point with band energies (12 atoms, 196 k-points, bands at 48 k-points): 27 s on 4 vCPUs (AMD EPYC).", "r²SCAN single point with band energies, 6 runs (12 atoms, 196 k-points): from 10 s (bands at 132 k-points) to 38 s (bands at 826 k-points) on 16 vCPUs (AMD EPYC), summing to 2.6 min.", "BoltzTraP2, band interpolation and Boltzmann transport, 4 runs (12 atoms, 8 bands): from 3 s (48 irreducible k-points) to 7 s (826 irreducible k-points) on 4 vCPUs (AMD EPYC), summing to 18 s.", "Together these used 44 vCPU-minutes."]}}